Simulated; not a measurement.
{"material": "P-4m2 HgCdTe₂(100) [zincblende (110)] on P-4m2 AlGaAs₂(112) [zincblende (110)]", "family": "junctions of semiconductors and insulators", "design": {"substrate": "AlGaAs2", "film": "HgCdTe2", "fit": 1}, "method": "One abrupt interface between two stoichiometric slabs in vacuum, at 0 K, with the film strained to the substrate. Indices are on the axes of each space group's standard setting. Each crystal was relaxed beforehand in r²SCAN+rVV10 in VASP. The learned potential PET-MAD ranked its faces and endings, and with D3 chose the arrangement, and but for magnetic metals and some other magnets set the film's thinning and inner displacements and each slab's far face, which DFT holds as they are. r²SCAN+rVV10 in our DFT code (PAW, 480 eV, dipole correction) relaxed up to 6 Å on each side of the interface, and the same atoms of each slab alone, for up to three pairs of endings. The values are those of the pair with the highest work of separation less the cost of its two cuts, which is the potential's less what the bare slabs gain in DFT. Band edges are those of the unstrained bulk crystals in HSE06, plus any spin–orbit shift from r²SCAN in VASP, lined up by the atoms' potentials in each slab's middle, and followed to the interface along any field there.", "check_against_measurements": {"summary": "The valence offsets were compared with published measurements on 103 pairs, whatever face was measured, and the conduction offsets on 40, many of them derived from measured gaps. They were 0.91 and 0.93 eV off (root mean square). Half of the valence offsets were within 0.38 eV, but 19 missed by over 1 eV, and the worst by 3.9 eV. Sorted afterwards, those with a face that is said to be made neutral by a partly filled plane, or with a warning of a field, did no better than predicting no change, and those with a gap of over 6 eV were about 1.2 eV off. The work and the dipole are unchecked. About a fifth of the library was added after this comparison: most of its magnets, ordered alloys and semimetals, every crystal of over 24 atoms, and those with Pr, Nd or a noble gas.", "properties": {"valence offset": {"bar": "missed, with a mean error in a change of 0.92 eV, against a bar of 0.35 and 1.76 for predicting no change", "least_change_taken_as_resolved": "0.95 eV"}, "conduction offset": {"bar": "missed, with a mean error in a change of 0.70 eV, against a bar of 0.35 and 1.42 for predicting no change", "least_change_taken_as_resolved": "0.95 eV"}}}, "warnings": ["Spin–orbit coupling may close or invert HgCdTe₂'s gap, which these edges don't allow for, so they may be out by a few tenths of an eV.", "Under this face, HgCdTe₂'s ordered cell has planes with unlike shares of Hg and Cd, where a random alloy's are alike. So its bare levels and the values belong to this ordering and ending, and needn't be the alloy's.", "AlGaAs₂ is a small ordered cell, which stands for a crystal whose mixed atoms are usually disordered. Its gap and band edges may differ from a random one's by a few tenths of an eV.", "HgCdTe₂ is a small ordered cell, which stands for a crystal whose mixed atoms are usually disordered. Its gap and band edges may differ from a random one's by a few tenths of an eV.", "Nothing tests how far the two crystals would react in time, or whether this interface could be grown. Other faces, endings or oxygen contents can give very different values."], "caution": "Some of these results are doubtful; see the notes after them.", "substrate": {"formula": "AlGaAs2", "space_group": "P-4m2", "lattice_lengths_A": [3.996, 3.996, 5.672], "face": "(112)", "cells_in_the_ending": 1, "outer_planes_before_relaxing": "AlGaAs₂, AlGaAs₂ at 2.0 Å", "on_the_relaxed_bare_face": "each element's outermost atom lies at a depth of 0.0 Å for As, 0.7 Å for Ga and 0.7 Å for Al", "hse06_gap_eV": 1.75, "r2scan_rvv10_gap_without_spin_orbit_coupling_eV": 1.46, "spin_orbit_coupling_included": true, "bare_ionisation_energy_eV": 5.47, "bare_electron_affinity_eV": 3.72}, "film": {"formula": "HgCdTe2", "space_group": "P-4m2", "lattice_lengths_A": [4.609, 4.609, 6.555], "face": "(100)", "cells_in_the_ending": 1, "outer_planes_before_relaxing": "HgTe, CdTe at 2.3 Å", "on_the_relaxed_bare_face": "each element's outermost atom lies at a depth of 0.0 Å for Te, 0.8 Å for Hg and 2.4 Å for Cd", "note": "The lattice lengths are the unstrained crystal's, and the bare levels the strained film's.", "hse06_gap_eV": 0.43, "r2scan_rvv10_gap_without_spin_orbit_coupling_eV": 0.29, "spin_orbit_coupling_included": true, "bare_ionisation_energy_eV": 5.2, "bare_electron_affinity_eV": 4.77}, "fit": "3 cells of HgCdTe₂(100) on 2 of AlGaAs₂(112), with [011] along [11-1], in 90.5 Å² and 148 atoms; the film is strained by +0.2% and −0.4% in the plane and +0.3% along its normal", "values": {"valence_offset_eV": 0.22, "conduction_offset_eV": -1.1, "work_of_separation_J_per_m2": 0.51, "shortest_distance_across_A": 2.5, "interface_dipole_eV": -0.04, "alignment": "straddling (type I), with the lower conduction edge in HgCdTe₂ and the higher valence edge in HgCdTe₂"}, "standard_errors": {}, "definitions": {"valence_offset_eV": "The film's valence edge less the substrate's.", "conduction_offset_eV": "The film's conduction edge less the substrate's.", "work_of_separation_J_per_m2": "The energy to part the interface into two relaxed slabs, with the film still strained.", "shortest_distance_across_A": "The shortest distance between an atom of the substrate and one of the film.", "interface_dipole_eV": "How far joining raises the film's levels against the substrate's, from where a common vacuum level puts them."}, "search": ["the learned potential PET-MAD, with D3's dispersion, relaxed 64 placings of 2 pairs of endings, and has a work of separation of 0.51 J/m² for this one", "AlGaAs₂ ends, before relaxing and in one cell of its face, in AlGaAs₂, AlGaAs₂ at 2.0 Å", "HgCdTe₂ ends, before relaxing and in one cell of its face, in HgTe, CdTe at 2.3 Å", "AlGaAs₂'s indices are on its ordered cell's axes, and its (112) is the (110) face of its parent zincblende", "HgCdTe₂'s indices are on its ordered cell's axes, and its (100) is the (110) face of its parent zincblende"], "other_endings": ["in the same DFT with HgCdTe₂ ending in CdTe, HgTe at 2.3 Å, which ranks 0.08 J/m² behind: valence offset +0.01 eV, conduction offset −1.31 eV, dipole −0.36 eV and work of separation 0.44 J/m², with a bare ionisation energy of 5.10 eV for HgCdTe₂ and Cd–Ga nearest across (its joined cell's furthest atom, of Cd, moved 0.83 Å)"], "bonding": "shortest distance across 2.50 Å (Hg–Al, the film's atom first); contacts within 1.17 times their covalent radii and 0.7 Å of both atoms' shortest: Hg–Al 1.1 per nm² at 2.50 Å, Hg–As 2.2 per nm² at 2.59–2.71 Å, Te–As 1.1 per nm² at 2.61 Å, Te–Ga 1.1 per nm² at 2.67 Å, Te–Al 1.1 per nm² at 2.72 Å", "structure": {"cell_A": [[0.0, 8.007, 0.0], [-11.302, 0.0, 0.0], [0.0, 0.0, 57.6]], "symbols": "As Ga Al As As Ga Al As As Ga Al As As Ga Al As As Ga Al As As Ga Al As As Ga Al As As Ga Al As As Ga Al As As Ga Al As As Ga Al As As Ga Al As As Ga Al As As Ga Al As As Ga Al As As Ga Al As As Ga Al As As Ga Al As As Ga Al As As Ga Al As As Ga Al As As Ga Al As Cd Te Hg Te Cd Te Hg Te Cd Te Hg Te Cd Te Hg Te Cd Te Hg Te Cd Te Hg Te Cd Te Hg Te Cd Te Hg Te Cd Te Hg Te Cd Te Hg Te Cd Te Hg Te Cd Te Hg Te Cd Te Hg Te Cd Te Hg Te Cd Te Hg Te", "substrate_atoms": 88, "positions_from_the_learned_potential_A": [[-1.61, 1.96, 7.03], [-6.07, 3.95, 7.72], [-6.07, 7.97, 7.71], [-1.58, 5.96, 7.04], [-4.23, 7.96, 9.28], [-2.81, 1.95, 9.19], [-2.81, 5.96, 9.17], [-4.23, 3.96, 9.29], [-1.45, 5.95, 11.24], [-5.67, 7.95, 11.28], [-5.66, 3.96, 11.29], [-1.43, 1.96, 11.26], [-4.24, 3.95, 13.27], [-2.83, 5.95, 13.27], [-2.83, 1.95, 13.27], [-4.24, 7.96, 13.27], [-1.41, 1.96, 15.27], [-5.65, 3.96, 15.27], [-5.65, 7.96, 15.27], [-1.41, 5.96, 15.27], [-4.24, 7.97, 17.27], [-2.83, 1.96, 17.27], [-2.83, 5.97, 17.27], [-4.24, 3.97, 17.27], [-1.41, 5.97, 19.27], [-5.65, 7.98, 19.27], [-5.65, 3.97, 19.27], [-1.41, 1.97, 19.27], [-4.24, 3.98, 21.27], [-2.83, 5.98, 21.27], [-2.83, 1.98, 21.27], [-4.24, 7.99, 21.28], [-1.41, 1.96, 23.28], [-5.67, 3.98, 23.24], [-5.68, 8.0, 23.28], [-1.39, 5.98, 23.24], [-4.3, 0.02, 25.29], [-2.76, 1.99, 25.34], [-2.93, 6.04, 25.13], [-4.2, 3.97, 25.18], [-1.55, 6.06, 27.07], [-5.57, 7.76, 27.41], [-5.57, 3.9, 27.15], [-1.61, 2.02, 27.51], [-7.26, 1.96, 7.03], [-0.42, 3.95, 7.72], [-0.42, 7.97, 7.71], [-7.23, 5.96, 7.04], [-9.88, 7.96, 9.28], [-8.46, 1.95, 9.19], [-8.46, 5.96, 9.17], [-9.88, 3.96, 9.29], [-7.1, 5.95, 11.24], [-0.02, 7.95, 11.28], [-0.01, 3.96, 11.29], [-7.08, 1.96, 11.26], [-9.89, 3.95, 13.27], [-8.48, 5.95, 13.27], [-8.48, 1.95, 13.27], [-9.89, 7.96, 13.27], [-7.06, 1.96, 15.27], [-11.3, 3.96, 15.27], [0.0, 7.96, 15.27], [-7.06, 5.96, 15.27], [-9.89, 7.97, 17.27], [-8.48, 1.96, 17.27], [-8.48, 5.97, 17.27], [-9.89, 3.97, 17.27], [-7.06, 5.97, 19.27], [0.0, 7.98, 19.27], [-11.3, 3.97, 19.27], [-7.06, 1.97, 19.27], [-9.89, 3.98, 21.27], [-8.48, 5.98, 21.27], [-8.48, 1.98, 21.27], [-9.89, 7.99, 21.28], [-7.08, 1.99, 23.26], [-11.28, 3.95, 23.32], [-11.29, 7.97, 23.25], [-7.08, 5.98, 23.3], [-9.83, 7.96, 25.24], [-8.47, 1.97, 25.27], [-8.46, 5.91, 25.33], [-9.9, 3.95, 25.42], [-7.05, 5.83, 27.32], [-0.38, 0.13, 26.75], [-0.22, 4.02, 27.31], [-6.93, 1.83, 27.2], [-1.26, 3.16, 49.75], [-0.15, 0.74, 50.57], [-0.94, 7.62, 48.14], [-0.04, 4.9, 47.97], [-1.01, 3.52, 45.71], [-0.06, 0.86, 45.72], [-1.02, 7.54, 43.41], [-0.09, 4.86, 43.4], [-1.01, 3.52, 41.09], [-0.06, 0.86, 41.09], [-1.02, 7.54, 38.78], [-0.09, 4.86, 38.78], [-1.01, 3.52, 36.47], [-0.06, 0.86, 36.47], [-1.02, 7.54, 34.16], [-0.09, 4.86, 34.16], [-0.84, 3.28, 31.96], [-0.18, 0.62, 31.67], [-1.78, 6.91, 29.65], [-11.08, 4.85, 29.85], [-5.03, 5.83, 49.75], [-3.91, 3.41, 50.57], [-4.71, 2.29, 48.14], [-3.81, 7.57, 47.97], [-4.77, 6.19, 45.71], [-3.83, 3.53, 45.72], [-4.79, 2.2, 43.41], [-3.86, 7.53, 43.4], [-4.77, 6.19, 41.09], [-3.83, 3.53, 41.09], [-4.79, 2.2, 38.78], [-3.86, 7.53, 38.78], [-4.77, 6.19, 36.47], [-3.83, 3.53, 36.47], [-4.79, 2.2, 34.16], [-3.86, 7.53, 34.16], [-4.78, 6.28, 31.85], [-3.65, 3.69, 32.0], [-4.36, 3.53, 29.32], [-4.3, 0.1, 29.73], [-8.8, 0.49, 49.75], [-7.68, 6.08, 50.57], [-8.48, 4.95, 48.14], [-7.57, 2.24, 47.97], [-8.54, 0.85, 45.71], [-7.6, 6.2, 45.72], [-8.56, 4.87, 43.41], [-7.62, 2.19, 43.4], [-8.54, 0.85, 41.09], [-7.6, 6.2, 41.09], [-8.56, 4.87, 38.78], [-7.62, 2.19, 38.78], [-8.54, 0.85, 36.47], [-7.6, 6.2, 36.47], [-8.56, 4.87, 34.16], [-7.62, 2.19, 34.16], [-8.62, 0.87, 31.83], [-7.57, 6.25, 31.93], [-8.18, 5.05, 29.52], [-8.59, 2.17, 29.19]], "relaxed_positions_A": [[-1.61, 1.96, 7.03], [-6.07, 3.95, 7.72], [-6.07, 7.97, 7.71], [-1.58, 5.96, 7.04], [-4.23, 7.96, 9.28], [-2.81, 1.95, 9.19], [-2.81, 5.96, 9.17], [-4.23, 3.96, 9.29], [-1.45, 5.95, 11.24], [-5.67, 7.95, 11.28], [-5.66, 3.96, 11.29], [-1.43, 1.96, 11.26], [-4.24, 3.95, 13.27], [-2.83, 5.95, 13.27], [-2.83, 1.95, 13.27], [-4.24, 7.96, 13.27], [-1.41, 1.96, 15.27], [-5.65, 3.96, 15.27], [-5.65, 7.96, 15.27], [-1.41, 5.96, 15.27], [-4.24, 7.97, 17.27], [-2.83, 1.96, 17.27], [-2.83, 5.97, 17.27], [-4.24, 3.97, 17.27], [-1.41, 5.97, 19.27], [-5.65, 7.98, 19.27], [-5.65, 3.97, 19.27], [-1.41, 1.97, 19.27], [-4.24, 3.98, 21.27], [-2.83, 5.98, 21.27], [-2.83, 1.98, 21.27], [-4.24, 7.99, 21.28], [-1.41, 1.95, 23.29], [-5.67, 3.98, 23.24], [-5.68, 8.0, 23.28], [-1.4, 5.97, 23.24], [-4.29, 0.03, 25.3], [-2.77, 1.99, 25.35], [-2.92, 6.04, 25.14], [-4.21, 3.96, 25.18], [-1.55, 6.07, 27.09], [-5.57, 7.79, 27.42], [-5.56, 3.91, 27.18], [-1.63, 2.04, 27.52], [-7.26, 1.96, 7.03], [-0.42, 3.95, 7.72], [-0.42, 7.97, 7.71], [-7.23, 5.96, 7.04], [-9.88, 7.96, 9.28], [-8.46, 1.95, 9.19], [-8.46, 5.96, 9.17], [-9.88, 3.96, 9.29], [-7.1, 5.95, 11.24], [-0.02, 7.95, 11.28], [-0.01, 3.96, 11.29], [-7.08, 1.96, 11.26], [-9.89, 3.95, 13.27], [-8.48, 5.95, 13.27], [-8.48, 1.95, 13.27], [-9.89, 7.96, 13.27], [-7.06, 1.96, 15.27], [-11.3, 3.96, 15.27], [0.0, 7.96, 15.27], [-7.06, 5.96, 15.27], [-9.89, 7.97, 17.27], [-8.48, 1.96, 17.27], [-8.48, 5.97, 17.27], [-9.89, 3.97, 17.27], [-7.06, 5.97, 19.27], [0.0, 7.98, 19.27], [-11.3, 3.97, 19.27], [-7.06, 1.97, 19.27], [-9.89, 3.98, 21.27], [-8.48, 5.98, 21.27], [-8.48, 1.98, 21.27], [-9.89, 7.99, 21.28], [-7.08, 1.99, 23.27], [-11.28, 3.95, 23.32], [-11.29, 7.97, 23.26], [-7.09, 5.98, 23.3], [-9.84, 7.97, 25.27], [-8.47, 1.98, 25.28], [-8.47, 5.92, 25.33], [-9.91, 3.95, 25.41], [-7.04, 5.85, 27.32], [-0.4, 0.14, 26.78], [-0.22, 4.02, 27.32], [-6.93, 1.85, 27.21], [-1.22, 3.16, 49.74], [-0.11, 0.74, 50.56], [-0.9, 7.62, 48.13], [0.0, 4.9, 47.97], [-0.96, 3.52, 45.71], [-0.02, 0.86, 45.71], [-0.98, 7.54, 43.4], [-0.05, 4.86, 43.4], [-0.96, 3.52, 41.09], [-0.02, 0.86, 41.09], [-0.98, 7.54, 38.78], [-0.05, 4.86, 38.78], [-0.96, 3.52, 36.46], [-0.02, 0.86, 36.47], [-0.98, 7.54, 34.16], [-0.05, 4.86, 34.15], [-0.81, 3.26, 31.97], [-0.14, 0.61, 31.67], [-1.87, 6.81, 29.67], [-11.08, 4.87, 29.86], [-4.99, 5.83, 49.74], [-3.87, 3.41, 50.56], [-4.67, 2.29, 48.13], [-3.77, 7.57, 47.97], [-4.73, 6.19, 45.71], [-3.79, 3.53, 45.71], [-4.75, 2.2, 43.4], [-3.82, 7.53, 43.4], [-4.73, 6.19, 41.09], [-3.79, 3.53, 41.09], [-4.75, 2.2, 38.78], [-3.82, 7.53, 38.78], [-4.73, 6.19, 36.46], [-3.79, 3.53, 36.47], [-4.75, 2.2, 34.16], [-3.82, 7.53, 34.15], [-4.74, 6.26, 31.84], [-3.62, 3.69, 32.01], [-4.32, 3.54, 29.32], [-4.31, 0.13, 29.75], [-8.76, 0.49, 49.74], [-7.64, 6.08, 50.56], [-8.44, 4.95, 48.13], [-7.53, 2.23, 47.97], [-8.5, 0.85, 45.71], [-7.56, 6.2, 45.71], [-8.52, 4.87, 43.4], [-7.58, 2.19, 43.4], [-8.5, 0.85, 41.09], [-7.56, 6.2, 41.09], [-8.52, 4.87, 38.78], [-7.58, 2.19, 38.78], [-8.5, 0.85, 36.46], [-7.56, 6.2, 36.47], [-8.52, 4.87, 34.16], [-7.58, 2.19, 34.15], [-8.6, 0.87, 31.82], [-7.53, 6.25, 31.94], [-8.16, 5.05, 29.52], [-8.6, 2.17, 29.19]], "largest_force_eV_per_A": 0.037}, "notes_on_the_results": {"warnings": ["The joined cell has rearranged, moving an atom of Hg in HgCdTe₂ by 1.4 Å, and another search could end elsewhere."]}, "run_times": ["structure search with the learned potential PET-MAD and D3 (148 atoms): 267 s on 16 vCPUs (Intel Xeon).", "r²SCAN+rVV10 potentials and edges of a bulk crystal in our DFT code, 2 runs (4 atoms): 4 to 7 s each on 16 vCPUs (AMD EPYC, Intel Xeon).", "HSE06 band edges of a bulk crystal in our DFT code, 2 runs (4 atoms): 8 to 9 s each on 16 vCPUs (AMD EPYC).", "r²SCAN+rVV10 relaxation of a slab in our DFT code, 5 runs (60 to 148 atoms): 97 to 675 s each on 16 vCPUs (Intel Xeon).", "r²SCAN+rVV10 single point of a slab in our DFT code, 5 runs (60 to 148 atoms): 66 to 522 s each on 16 vCPUs (Intel Xeon)."]}